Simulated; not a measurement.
{"formula": "SmH2Br", "space_group": "R-3m", "property": "orbital make-up of the electronic states", "method": {"name": "r²SCAN+rVV10, with Löwdin's projections of the states", "program": "our DFT code", "known_error": "In our tests on 61 crystals, our DFT code and VASP agreed within 0.05 eV on a centre and 1 point on a share nine times in ten, but another choice of orbitals often changes a share by 10 to 60% of itself, and typically moves a centre by 0.1 eV, or by 0.3 for an early metal's d and 0.7 for a metal's p."}, "notes": ["Our DFT code projects the states on free atoms' orbitals, made orthogonal by Löwdin's method, and our own script averages over energy, so counts and shares are approximate.", "A shell's centre is the mean energy of the middle 80% of its filled states, over all its element's atoms, and its marks are the means around their 10% and 90% points. Its count includes its share of the bonds, so a formally empty shell has one too.", "Energies are from the valence-band top, and states are counted down to −12 eV, or −17 for Sm 5d and Br 4p. A shell may have gaps between its marks, so its centre is a mean and needn't be a level. Weight in a distant band can pull a mark far out, and the centre too.", "The shares of the highest filled and the lowest empty state are means over any states that are degenerate with them. Those within 0.3 eV can differ, since a flatter band nearby can outweigh that state.", "The rest of the states lies in shells that aren't named, such as most elements' outer s, or in no orbital, as between the atoms. Most metals' empty p shells aren't projected on, so their neighbours' counts and shares take in part of that weight.", "The d shell of Sm is wide enough to take in part of the neighbours' states, so its weight in the filled states can be too high.", "These states are calculated without spin–orbit coupling, which would split Br 4p.", "The remaining notes are on the crystal's structure and ground state.", "Sm is calculated as trivalent, with its 4f electrons held in the core, so their moment and levels are left out. Its PAW file is pslibrary's, regenerated with an added f projector that was set by agreement with VASP.", "Sm's empty 4f level may really lie below the conduction band, and narrow the gap.", "The gap in r²SCAN+rVV10 is usually too narrow, unless a real 4f level lies inside it."], "structure": {"cell": {"a": 3.842, "c": 31.114}, "sites": [["Sm", "6c", 0, 0, 0.1137], ["H", "6c", 0, 0, 0.1871], ["H", "6c", 0, 0, 0.4538], ["Br", "6c", 0, 0, 0.2826]], "relaxed_in": "r²SCAN+rVV10", "starting_structure": "a guess, made by putting other elements into another crystal's structure, and relaxing or resizing it with learned potentials"}, "values": {"filled_shells": {"Sm 5d": {"electrons_per_atom": 1.9, "centre_eV": -3.53, "lower_mark_eV": null, "upper_mark_eV": -2.4}, "H 1s": {"electrons_per_atom": 1.2, "centre_eV": -3.56, "lower_mark_eV": -5.5, "upper_mark_eV": -2.1}, "Br 4p": {"electrons_per_atom": 5.3, "centre_eV": -3.31, "lower_mark_eV": -4.6, "upper_mark_eV": -2.5}}, "shares_within_0.3_eV_of_the_valence_band_top_percent": {"H 1s": 83, "Sm 5d": 10, "Br 4p": 3, "the rest": 5}, "shares_within_0.3_eV_of_the_conduction_band_bottom_percent": {"Sm 5d": 85, "Br 4p": 10, "H 1s": 1, "the rest": 4}, "shares_of_the_highest_filled_state_percent": {"H 1s": 91, "Sm 5d": 2, "Br 4p": 1, "the rest": 6}, "shares_of_the_lowest_empty_state_percent": {"Sm 5d": 89, "Br 4p": 7, "the rest": 4}}, "ground_state": {"method": "r²SCAN+rVV10", "program": "our DFT code", "energy_above_hull_meV_per_atom": 0, "magnetic_order_without_4f_moments": "none"}, "notes_on_the_results": {"notes": ["Part of Sm 5d lies far down, among the s bands, which pull its lower mark down to −6.9 eV, so that isn't given as a value."]}, "run_times": {"this_property": ["Our DFT code, r²SCAN+rVV10 single point with density of states (8 atoms, 8×8×8 k-mesh, 17×17×17 k-mesh for the density of states): 13 s on 16 vCPUs (Intel Xeon)."]}}